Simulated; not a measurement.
{"material": "amorphous Si₆₉Sr₁₉Sc₁₂ oxynitride with 18% N", "family": "silicate, aluminate and oxynitride glasses", "design": {"Al": 0, "Mg": 0, "Sr": 19, "La": 0, "Y": 0, "Sc": 12, "Ta": 0, "Ti": 0, "nitrogen": 18}, "nominal_atomic_percent": {"Si": 26.48, "Sr": 7.29, "Sc": 4.61, "O": 50.53, "N": 11.09}, "method": "One small cell of this glass, which a learned potential quenched from the melt. r²SCAN in the DFT code relaxed the atoms without spin, in a cell whose volume the potential had set, and HSE06 was run on the result. A gap lies between a cell's highest filled and lowest empty levels at Γ, so tail and defect states count. The formation energy is from the elements' crystals and O₂ and N₂ molecules, with no correction. The quench is many orders of magnitude faster than any real melt's, and the glass has no hydrogen or pores, so a deposited film may be denser or lighter. This composition may crystallise, unmix or lose nitrogen when it is really melted.", "check_against_measurements": "None of these values has been checked against measurements.", "atoms_in_the_cell": {"N": 9, "O": 41, "Sc": 3, "Si": 22, "Sr": 6}, "shows_crystalline_order": false, "formation_energy_ev_per_atom": -2.68, "r2scan_gap_ev": 3.204, "hse06_gap_ev": 4.103, "relaxation": {"converged": true, "steps": 6, "energy_change_ev": -0.148, "largest_force_left_ev_per_angstrom": 0.053}, "structure_from_the_learned_potential": {"cubic_cell_side_angstrom": 10.442, "positions_angstrom": {"N": [[2.701, 0.338, 7.042], [7.923, 9.579, 6.742], [4.975, 2.393, 7.664], [6.363, 4.172, 5.932], [9.13, 8.575, 4.417], [8.039, 6.052, 7.314], [0.443, 4.529, 1.336], [0.314, 1.65, 0.951], [0.828, 2.528, 6.955]], "O": [[2.04, 8.158, 2.277], [3.732, 4.678, 6.879], [0.168, 10.18, 6.488], [7.34, 7.703, 1.809], [2.121, 5.369, 5.015], [0.179, 2.257, 3.681], [10.224, 3.331, 9.333], [1.733, 8.478, 4.864], [8.688, 3.463, 7.189], [0.157, 5.209, 7.496], [9.709, 7.052, 9.258], [8.749, 0.267, 9.913], [1.843, 7.246, 10.375], [5.716, 5.769, 0.883], [8.295, 9.915, 2.159], [5.692, 5.222, 8.33], [3.942, 9.126, 3.725], [3.899, 4.342, 1.684], [10.175, 7.75, 6.735], [5.914, 7.806, 7.422], [3.105, 9.69, 0.442], [7.266, 2.283, 4.078], [2.423, 2.361, 2.448], [2.47, 6.93, 7.344], [8.357, 5.429, 0.809], [9.834, 7.495, 2.131], [0.478, 9.455, 0.499], [6.113, 8.498, 4.822], [6.962, 7.245, 9.69], [5.363, 10.319, 6.57], [4.743, 6.697, 3.025], [4.176, 6.979, 5.492], [4.28, 1.724, 0.758], [0.725, 0.575, 8.896], [2.315, 3.262, 10.347], [6.119, 4.449, 3.2], [4.685, 2.496, 4.368], [4.671, 0.167, 9.003], [5.733, 10.076, 0.877], [1.638, 0.102, 3.117], [8.832, 4.918, 4.895]], "Sc": [[1.81, 8.772, 6.787], [7.51, 9.4, 0.405], [10.299, 6.295, 0.595]], "Si": [[10.345, 0.391, 10.28], [4.396, 0.189, 0.14], [9.332, 9.1, 5.986], [1.876, 8.636, 0.717], [5.207, 3.976, 7.209], [3.262, 2.914, 1.204], [7.998, 4.674, 6.227], [7.17, 6.461, 0.715], [5.083, 5.286, 2.298], [3.053, 5.998, 6.137], [8.749, 8.491, 2.812], [1.112, 0.946, 7.346], [6.392, 9.021, 6.418], [10.276, 3.596, 7.714], [0.987, 1.506, 2.554], [0.645, 3.274, 0.293], [2.283, 9.139, 3.52], [6.067, 3.292, 4.441], [9.639, 6.54, 7.763], [4.301, 0.827, 7.514], [6.662, 6.573, 8.167], [4.759, 7.77, 4.238]], "Sr": [[2.338, 2.943, 4.976], [7.464, 1.352, 7.794], [0.191, 6.477, 4.248], [8.856, 3.643, 2.77], [5.993, 0.348, 3.401], [3.235, 5.575, 9.424]]}}, "structure_relaxed_by_dft": {"cubic_cell_side_angstrom": 10.442, "positions_angstrom": {"N": [[2.684, 0.302, 7.069], [7.898, 9.533, 6.756], [4.948, 2.367, 7.611], [6.355, 4.143, 5.935], [9.127, 8.624, 4.399], [8.033, 6.051, 7.307], [0.49, 4.569, 1.321], [0.314, 1.679, 0.95], [0.819, 2.512, 6.933]], "O": [[2.043, 8.17, 2.269], [3.714, 4.664, 6.873], [0.155, 10.166, 6.489], [7.373, 7.753, 1.768], [2.099, 5.363, 5.023], [0.197, 2.247, 3.69], [10.251, 3.367, 9.321], [1.738, 8.459, 4.86], [8.689, 3.46, 7.163], [0.138, 5.203, 7.457], [9.736, 7.039, 9.237], [8.748, 0.267, 9.91], [1.879, 7.307, 10.344], [5.721, 5.79, 0.91], [8.347, 9.941, 2.125], [5.681, 5.189, 8.335], [3.941, 9.116, 3.746], [3.908, 4.34, 1.692], [10.164, 7.737, 6.703], [5.881, 7.775, 7.454], [3.129, 9.738, 0.469], [7.27, 2.275, 4.079], [2.434, 2.37, 2.44], [2.437, 6.909, 7.35], [8.346, 5.431, 0.845], [9.85, 7.508, 2.132], [0.502, 9.484, 0.499], [6.095, 8.463, 4.852], [6.97, 7.209, 9.688], [5.355, 10.297, 6.59], [4.735, 6.676, 3.061], [4.151, 6.971, 5.52], [4.304, 1.756, 0.75], [0.697, 0.588, 8.889], [2.336, 3.249, 10.326], [6.116, 4.43, 3.202], [4.679, 2.485, 4.377], [4.698, 0.167, 9.021], [5.753, 10.13, 0.919], [1.642, 0.113, 3.124], [8.807, 4.93, 4.872]], "Sc": [[1.78, 8.742, 6.782], [7.52, 9.431, 0.413], [10.282, 6.292, 0.592]], "Si": [[10.346, 0.41, 10.283], [4.425, 0.221, 0.161], [9.314, 9.097, 5.981], [1.9, 8.673, 0.717], [5.182, 3.957, 7.192], [3.27, 2.923, 1.195], [7.983, 4.676, 6.208], [7.181, 6.473, 0.733], [5.09, 5.279, 2.308], [3.022, 5.98, 6.144], [8.784, 8.519, 2.798], [1.098, 0.941, 7.343], [6.361, 8.985, 6.444], [10.278, 3.593, 7.691], [1.005, 1.527, 2.553], [0.659, 3.304, 0.29], [2.289, 9.144, 3.522], [6.062, 3.272, 4.435], [9.639, 6.534, 7.752], [4.286, 0.802, 7.528], [6.658, 6.537, 8.178], [4.733, 7.752, 4.27]], "Sr": [[2.338, 2.947, 4.982], [7.491, 1.353, 7.716], [0.171, 6.473, 4.243], [8.873, 3.607, 2.762], [6.033, 0.344, 3.47], [3.184, 5.595, 9.427]]}}, "run_times": ["a learned potential's quench at 7 K/ps in LAMMPS, 4 melts to a run, 4 runs (399 to 401 atoms): 2,908 to 3,974 s each on 4 vCPUs (AMD EPYC).", "a learned potential's quench of 6 small cells in LAMMPS (81 atoms): 212 s on 4 vCPUs (AMD EPYC).", "r²SCAN relaxation, 6 runs (78 to 83 atoms): 62 to 84 s each on 16 vCPUs (Intel Xeon).", "r²SCAN single point, 6 runs (78 to 83 atoms): 12 to 14 s each on 16 vCPUs (Intel Xeon).", "HSE06 single point, 6 runs (78 to 83 atoms): 17 to 30 s each on 16 vCPUs (Intel Xeon)."]}